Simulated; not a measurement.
{"step": "CHOH* → CH* + OH*", "face": "η₂-CuAl(001)", "method": "r²SCAN+rVV10 single points in two plane-wave PAW programs, our DFT code and VASP 6.6.1 (at 600 eV, mostly on its GW or hard potentials, with real-space projectors and from a rough start in RPBE), on a saddle and the minima on its two sides, as rev-vdW-DF2 made them from a learned potential's path. They share the slab of 115 atoms, the k-mesh and the smearing. Both values are without spin, so that they can be compared. rev-vdW-DF2 found no moment at the saddle, though r²SCAN may have a lower, magnetic state. The minima needn't be the lowest states of the reactants and products, and a star marks what is adsorbed. This tests the programs, and says nothing of the functional's own error.", "bonded": {"before": "C to 2 Al; O to 1 Al", "top": "C to 2 Al; O to 1 Al", "after": "C to 2 Al and 2 Cu; O to 2 Al"}, "top_above_the_minimum_before_it_eV": {"our DFT code": 0.229, "VASP": 0.223, "difference": "0.006 eV, 2.7% of their mean size"}, "top_above_the_minimum_after_it_eV": {"our DFT code": 1.498, "VASP": 1.498, "difference": "0.000 eV, 0.0% of their mean size"}, "run_times": ["r²SCAN+rVV10 single point on a slab in our DFT code, with a search for lower electronic states, 3 runs (119 atoms): 261 to 462 s each on 16 vCPUs (AMD EPYC, Intel Xeon)."]}